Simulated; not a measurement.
{"series": "Adsorption of AcOH on hydroxylated HfO₂", "what_changes": "its form and face", "about": "These values are gathered from the members' own records, and the series may have further members that aren't given here. A pair of members is compared in the methods that have both. The methods disagree on it if two put it in opposite orders, each by more than any stated margin, and it's otherwise too close to tell if one is within that margin. Signs are counted likewise. A percentage is null where the mean size is within the margin. Agreement between methods doesn't show that they're right.", "quantities": [{"quantity": "adsorption energy, in eV", "methods_and_checks": ["Plane-wave PAW DFT, with one adsorbate in a periodic slab's cell. A learned potential proposed the poses, r²SCAN+rVV10 relaxed the best, and the other functionals took its lowest structure, which they relaxed again on metals and left as it was elsewhere, so another form may be lower in them. Each value is for the lowest structure found in which the adsorbate stays whole, counted from the clean slab and the free adsorbate, and is negative for binding. A member that reacted in every start, or in effect in its lowest structure, is missing. Reactions weren't searched for and no barrier was calculated, so a member with no remark on a lower product may be only metastable too. Members can also differ in their cell, as each one's coverage shows, and unlike surfaces in their slab's thickness and in how fully they're ended."], "members": [{"member": "hydroxylated monoclinic HfO₂(-111), with 2.3 terminal OH and 2.3 bridging OH per nm²", "note": "0.8 per nm²; O bonded to the surface's Hf at 2.18 Å, hydrogen-bonded; the search also met a lower product of a reaction, at -2.51 eV in r²SCAN+rVV10; its class is unchecked against measurements", "r²SCAN+rVV10": -1.68, "rev-vdW-DF2": -1.46, "RPBE-D3": -1.28, "HSE06-D3": -1.63, "ωB97M-V": -1.64}, {"member": "hydroxylated monoclinic HfO₂(001), with 7.6 bridging OH per nm²", "note": "0.9 per nm²; O bonded to the surface's Hf at 2.29 Å, hydrogen-bonded; the search also met a lower product of a reaction, at -1.72 eV in r²SCAN+rVV10; its class is unchecked against measurements", "r²SCAN+rVV10": -1.39, "rev-vdW-DF2": -1.2, "RPBE-D3": -1.03, "HSE06-D3": -1.29, "ωB97M-V": -1.33}, {"member": "amorphous HfO₂ with 6.7 OH per nm²", "note": "0.8 per nm²; O bonded to the surface's Hf at 2.34 Å, hydrogen-bonded, reaching below the outermost atoms; its class is unchecked against measurements", "r²SCAN+rVV10": -1.33, "rev-vdW-DF2": -1.14, "RPBE-D3": -1.01, "HSE06-D3": -1.31, "ωB97M-V": -1.32}], "agreement": {"margin": 0.05, "all methods": {"on_each_member's_sign": {"agree": 3, "disagree": 0}, "on_each_pair's_order": {"agree": 2, "disagree": 0, "too_close_to_tell": 1}}, "rev-vdW-DF2 against r²SCAN+rVV10": {"on_each_member's_sign": {"agree": 3, "disagree": 0}, "on_each_pair's_order": {"agree": 3, "disagree": 0}, "mean_difference": 0.2, "mean_absolute_difference_as_percent_of_the_mean_size": 13.6, "mean_absolute_difference_in_changes_between_members_as_percent_of_their_mean_size": 8.6}, "RPBE-D3 against r²SCAN+rVV10": {"on_each_member's_sign": {"agree": 3, "disagree": 0}, "on_each_pair's_order": {"agree": 2, "disagree": 0, "too_close_to_tell": 1}, "mean_difference": 0.36, "mean_absolute_difference_as_percent_of_the_mean_size": 24.5, "mean_absolute_difference_in_changes_between_members_as_percent_of_their_mean_size": 22.9}, "HSE06-D3 against r²SCAN+rVV10": {"on_each_member's_sign": {"agree": 3, "disagree": 0}, "on_each_pair's_order": {"agree": 2, "disagree": 0, "too_close_to_tell": 1}, "mean_difference": 0.0567, "mean_absolute_difference_as_percent_of_the_mean_size": 3.9, "mean_absolute_difference_in_changes_between_members_as_percent_of_their_mean_size": 22.9}, "ωB97M-V against r²SCAN+rVV10": {"on_each_member's_sign": {"agree": 3, "disagree": 0}, "on_each_pair's_order": {"agree": 2, "disagree": 0, "too_close_to_tell": 1}, "mean_difference": 0.0367, "mean_absolute_difference_as_percent_of_the_mean_size": 2.5, "mean_absolute_difference_in_changes_between_members_as_percent_of_their_mean_size": 14.3}}}]}